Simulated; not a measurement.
{"series": "Single impacts of Ar at 50 eV on bare faces of the class: oxide, along the normal, aimed at a point 0.1 Å from the highest atom of the first element in the host's formula", "what_changes": "the material or face, and with it the cell", "about": "These values are gathered from the members' own records, and the series may have further members that aren't given here. A pair of members is compared in the methods that have both. The methods disagree on it if two put it in opposite orders, each by more than any stated margin, and it's otherwise too close to tell if one is within that margin. Signs are counted likewise. A percentage is null where the mean size is within the margin. Agreement between methods doesn't show that they're right.", "quantities": [{"quantity": "the share of its energy that the projectile takes away, in %", "methods_and_checks": ["Each value is from one trajectory of a neutral atom into a slab at rest, by Born–Oppenheimer dynamics in VASP in the functional that is named. It hasn't been checked against measurements. The periodic cells are small, which can change what leaves and the damage. Such cells were tested against much larger ones with Ar, on a learned potential. Where either cell lost an atom off its top, both lost as many in about 70%. The counts of broken bonds differed by 28% of their mean. Bonds are judged by distance."], "members": [{"member": "bare MgO(100)", "note": "In r²SCAN: The Ar is reflected, and keeps 3.07 eV (6.1% of its energy). Nothing else leaves within 326 fs. No bond is left broken or new.", "r²SCAN": 6.1}, {"member": "bare amorphous Al₂O₃", "note": "In r²SCAN: The Ar is reflected, and keeps 1.40 eV (2.8% of its energy). Nothing else leaves within 271 fs. Once relaxed, atoms of the slab that have moved by over 1 Å: none. The furthest move is 0.58 Å. Bonds between its remaining atoms that are broken: 1 Al–O. New ones: 2 Al–O (2.13 to 2.15 Å). That is only a rearrangement, within 0.2 eV of the untouched slab's energy.", "r²SCAN": 2.8}, {"member": "bare amorphous InGaZnO₄", "note": "In r²SCAN: The Ar is reflected, and keeps 15.05 eV (30.1% of its energy). Nothing else leaves within 427 fs. The computing time ran out before the impact was over, so the slab wasn't relaxed. The run in r²SCAN was stopped early, at 427 fs. Its own record lists a doubt.", "r²SCAN": 30.1}, {"member": "bare monoclinic HfO₂(-111)", "note": "In r²SCAN: The Ar is reflected, and keeps 21.73 eV (43.5% of its energy). Nothing else leaves within 508 fs. No bond is left broken or new. Its own record lists a doubt.", "r²SCAN": 43.5}, {"member": "bare α-Al₂O₃(0001)", "note": "In r²SCAN: The Ar is reflected, and keeps 2.47 eV (4.9% of its energy). Nothing else leaves within 188 fs. No bond is left broken or new.", "r²SCAN": 4.9}]}, {"quantity": "the projectile's greatest depth beneath the host's highest atom, in Å", "methods_and_checks": ["Each value is from one trajectory of a neutral atom into a slab at rest, by Born–Oppenheimer dynamics in VASP in the functional that is named. It hasn't been checked against measurements."], "members": [{"member": "bare MgO(100)", "r²SCAN": -0.6}, {"member": "bare amorphous Al₂O₃", "r²SCAN": -0.39}, {"member": "bare amorphous InGaZnO₄", "note": "The run in r²SCAN was stopped early, at 427 fs. Its own record lists a doubt.", "r²SCAN": -0.09}, {"member": "bare monoclinic HfO₂(-111)", "note": "Its own record lists a doubt.", "r²SCAN": -0.4}, {"member": "bare α-Al₂O₃(0001)", "r²SCAN": -0.89}]}, {"quantity": "the greatest kinetic energy of any of the slab's atoms, in eV", "methods_and_checks": ["Each value is from one trajectory of a neutral atom into a slab at rest, by Born–Oppenheimer dynamics in VASP in the functional that is named. It hasn't been checked against measurements."], "members": [{"member": "bare MgO(100)", "r²SCAN": 29.97}, {"member": "bare amorphous Al₂O₃", "r²SCAN": 35.86}, {"member": "bare amorphous InGaZnO₄", "note": "The run in r²SCAN was stopped early, at 427 fs. Its own record lists a doubt.", "r²SCAN": 28.73}, {"member": "bare monoclinic HfO₂(-111)", "note": "Its own record lists a doubt.", "r²SCAN": 24.76}, {"member": "bare α-Al₂O₃(0001)", "r²SCAN": 38.52}]}, {"quantity": "the potential energy at the step with the greatest force on the projectile, in eV", "methods_and_checks": ["Single points in VASP on structures from one r²SCAN trajectory for each member, counted from the slab at rest and the projectile far away. All the methods share those structures, and what an impact leaves is partly chance, so their agreement doesn't make a jump between members a trend. No such energy has been checked against a measurement."], "members": [{"member": "bare MgO(100)", "r²SCAN": 21.69, "r²SCAN+rVV10": 21.52, "PBEsol": 20.87, "RPBE": 22.26}, {"member": "bare amorphous Al₂O₃", "r²SCAN": 24.39, "r²SCAN+rVV10": 24.26, "PBEsol": 23.74, "RPBE": 25.07}, {"member": "bare amorphous InGaZnO₄", "note": "The run in r²SCAN was stopped early, at 427 fs. Its own record lists a doubt.", "r²SCAN": 35.82, "r²SCAN+rVV10": 35.68, "PBEsol": 34.71, "RPBE": 36.54}, {"member": "bare monoclinic HfO₂(-111)", "note": "Its own record lists a doubt.", "r²SCAN": 41.36, "r²SCAN+rVV10": 41.19, "PBEsol": 40.24, "RPBE": 42.17}, {"member": "bare α-Al₂O₃(0001)", "r²SCAN": 23.79, "r²SCAN+rVV10": 23.62, "PBEsol": 23.23, "RPBE": 24.52}], "agreement": {"margin": 0.2, "all methods": {"on_each_member's_sign": {"agree": 5, "disagree": 0}, "on_each_pair's_order": {"agree": 10, "disagree": 0}}, "r²SCAN+rVV10 against r²SCAN": {"on_each_member's_sign": {"agree": 5, "disagree": 0}, "on_each_pair's_order": {"agree": 10, "disagree": 0}, "mean_difference": -0.156, "mean_absolute_difference_as_percent_of_the_mean_size": 0.5, "mean_absolute_difference_in_changes_between_members_as_percent_of_their_mean_size": 0.2}, "PBEsol against r²SCAN": {"on_each_member's_sign": {"agree": 5, "disagree": 0}, "on_each_pair's_order": {"agree": 10, "disagree": 0}, "mean_difference": -0.852, "mean_absolute_difference_as_percent_of_the_mean_size": 2.9, "mean_absolute_difference_in_changes_between_members_as_percent_of_their_mean_size": 3.1}, "RPBE against r²SCAN": {"on_each_member's_sign": {"agree": 5, "disagree": 0}, "on_each_pair's_order": {"agree": 10, "disagree": 0}, "mean_difference": 0.702, "mean_absolute_difference_as_percent_of_the_mean_size": 2.4, "mean_absolute_difference_in_changes_between_members_as_percent_of_their_mean_size": 1.0}}}]}